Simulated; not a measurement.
{"formula": "CsLiGd2O4", "space_group": "Cmcm", "property": "effective masses", "method": {"name": "r²SCAN without spin–orbit coupling or phonons, as the bare bands' conductivity masses, averaged over each edge's carriers at 300 K", "program": "The DFT code and BoltzTraP2 26.3.1", "known_error": "We have no test on magnets or on bands as narrow as its holes', whose masses depend strongly on the functional, and whose real carriers often hop as small polarons."}, "notes": ["A carrier's mass is the harmonic mean over directions.", "The distance to the next band is the least at one k-point, among the states within 0.1 eV of the edge.", "Spin–orbit coupling on its heavy atoms can change the masses markedly.", "The moments are held in their order, which a real crystal may have lost at 300 K. Another order, even of nearly the same energy, can halve or double a heavy mass.", "Coordinates of k are in the reciprocal axes of the conventional cell.", "The remaining notes are on the crystal's structure and ground state.", "The gap in r²SCAN is typically 20 to 30% too narrow, by our tests.", "r²SCAN can choose the wrong magnetic order, or give one to a crystal that really has none."], "values": {"electron_mass_mₑ": 0.8, "electron_masses_by_direction_mₑ": {"along a": 0.44, "along b": 1.1, "along c": 1.6}, "electron_density_of_states_mass_mₑ": 0.9, "effective_density_of_conduction_states_at_300_K_per_cm3": 2.1e+19, "conduction_bottom_at": "zone-boundary point k = (0, 1, 0)", "distance_to_the_next_conduction_band_of_its_spin_eV": 0.15, "hole_mass_mₑ": 5.6, "hole_masses_by_direction_mₑ": {"along c": 3.4, "along a": 4.8, "along b": 31}, "hole_density_of_states_mass_mₑ": 6.4, "effective_density_of_valence_states_at_300_K_per_cm3": 4e+20, "valence_top_at": "zone-boundary point k = (0, 1, 0)", "distance_to_the_next_valence_band_of_its_spin_eV": 0.0}, "structure": {"cell": {"a": 3.55, "b": 12.047, "c": 11.811}, "sites": [["Cs", "4c", 0, 0.0987, 0.25], ["Li", "4c", 0, 0.8167, 0.25], ["Gd", "8f", 0, 0.3652, 0.0577], ["O", "4a", 0, 0, 0], ["O", "4c", 0, 0.3895, 0.25], ["O", "8f", 0, 0.2466, 0.5974]], "relaxed_in": "r²SCAN", "starting_structure": "a guess, made by putting other elements into another crystal's structure, and relaxing or resizing it with learned potentials"}, "ground_state": {"method": "r²SCAN", "program": "dft", "energy_above_hull_meV_per_atom": 0, "magnetic_order": "antiferromagnetic"}, "run_times": {"this_property": ["r²SCAN single point with band energies, 6 runs (16 atoms, 180 k-points, spin-polarised): from 27 s (bands at 54 k-points) to 1.7 min (bands at 320 k-points) on 16 vCPUs, summing to 6.5 min.", "BoltzTraP2, band interpolation and Boltzmann transport (16 atoms, 18 bands, 794 irreducible k-points): 33 s on 4 vCPUs (Intel Xeon).", "Together these used 1.8 vCPU-hours."]}}